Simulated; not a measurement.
{"formula": "AgRhGeS4", "space_group": "Imma", "property": "lattice thermal conductivity", "of": {"temperature_K": 600}, "method": {"name": "the phonons' Boltzmann equation with three-phonon, four-phonon and isotope scattering, and wave-like tunnelling between branches, on forces from r²SCAN", "program": "The DFT code, phono3py 4.13 and FourPhonon 1.3, with our own scripts for the force constants", "known_error": "In our test of r²SCAN near 300 K on 44 crystals that are bonded in three dimensions, it lay typically 13% above single crystals' measured values and 50% above polycrystals', and one in ten was off by a factor of 2."}, "notes": ["The crystal is taken as perfectly ordered, and any mixing of its elements on one kind of site, as in a solid solution, would usually lower the conductivity, and greatly if their masses differ widely.", "The conductivity is a mean over directions, for the perfect lattice as it is at 0 K, whether or not that survives to this temperature.", "The force constants were fitted to the forces in 100 randomly displaced supercells, with Born charges found by perturbation theory with r²SCAN.", "The strongest bonds set the cubic forces' share, which says little of a loosely held atom.", "The carriers' medians are weighted by the heat that each mode carries, and that of the free path needn't be the product of the other two. These medians follow whichever modes still carry the heat, so more scattering can raise them.", "Branches are counted from the lowest at each wavevector.", "The phonons' mesh has 630 wavevectors, and a listed mode's share of the heat is that of all its equivalent wavevectors together. The modes nearest Γ also stand for the longer waves that the mesh misses, so their shares, and those of the lowest frequencies, depend on the mesh.", "Tunnelling between branches is in the conductivity, and is left out of the shares of the heat and of the medians.", "An element's sites are numbered in the order in which the structure lists them.", "Wavevectors q are in the reciprocal axes of the conventional cell.", "The remaining notes are on the crystal's structure and ground state.", "r²SCAN puts Cu's and Ag's filled d levels too high, so such a compound's gap is typically 0.6 to 1.1 eV too narrow, and can close."], "values": {"conductivity_W_per_m_K": 2.4, "conductivity_by_axis_W_per_m_K": {"a": 2.4, "b": 2.6, "c": 2.4}, "isotopically_pure_conductivity_W_per_m_K": 2.5, "conductivity_in_100_nm_grains_W_per_m_K": 1.7, "conductivity_by_axis_within_one_100_nm_grain_W_per_m_K": {"a": 1.7, "b": 1.9, "c": 1.6}, "frequency_below_which_heat_is_carried_in_100_nm_grains_cm-1": {"50%": 54, "90%": 186}, "percent_of_heat_by_the_lowest_three_branches_in_100_nm_grains": 62, "lattice_thermal_diffusivity_mm2_per_s": 1.1, "isochoric_heat_capacity_MJ_per_m3_K": 2.14, "heat_carriers": {"median_free_path_nm": 33, "median_speed_km_per_s": 2.5, "median_lifetime_ps": 11, "percent_of_heat_capacity_that_carries_half_the_heat": 0.53}, "frequency_below_which_heat_is_carried_cm-1": {"50%": 42, "90%": 155}, "percent_of_heat_by_frequency_cm-1": {"0 to 25": 20, "25 to 50": 40, "50 to 75": 14, "75 to 100": 1, "100 to 125": 7, "125 to 150": 7, "150 to 175": 3, "175 to 200": 2, "200 to 225": 1, "over 225": 5}, "percent_of_heat_by_branch": {"1": 25, "2": 27, "3": 22, "4": 0, "5": 1, "6": 0, "7 to 42": 25}, "modes_that_carry_the_most_heat": [{"branch": 3, "at": "q = (1/9, 0, 0)", "equivalent_wavevectors": 2, "frequency_cm-1": 27, "speed_km_per_s": 5.1, "lifetime_ps": 45, "percent_of_heat": 3.7}, {"branch": 3, "at": "q = (0, 0, 1/5)", "equivalent_wavevectors": 2, "frequency_cm-1": 33, "speed_km_per_s": 4.9, "lifetime_ps": 29, "percent_of_heat": 3.2}, {"branch": 3, "at": "q = (0, 1/7, 0)", "equivalent_wavevectors": 2, "frequency_cm-1": 36, "speed_km_per_s": 5.2, "lifetime_ps": 26, "percent_of_heat": 3.2}, {"branch": 3, "at": "q = (1/9, 0, 1/5)", "equivalent_wavevectors": 4, "frequency_cm-1": 44, "speed_km_per_s": 4.9, "lifetime_ps": 14, "percent_of_heat": 2.5}, {"branch": 3, "at": "q = (1/9, 1/7, 0)", "equivalent_wavevectors": 4, "frequency_cm-1": 42, "speed_km_per_s": 4.8, "lifetime_ps": 14, "percent_of_heat": 2.4}, {"branch": 2, "at": "q = (0, 1/7, 0)", "equivalent_wavevectors": 2, "frequency_cm-1": 21, "speed_km_per_s": 3.1, "lifetime_ps": 50, "percent_of_heat": 2.3}, {"branch": 1, "at": "q = (1/9, 0, 1/5)", "equivalent_wavevectors": 4, "frequency_cm-1": 21, "speed_km_per_s": 2.6, "lifetime_ps": 43, "percent_of_heat": 2.2}, {"branch": 2, "at": "q = (1/9, 1/7, 1/5)", "equivalent_wavevectors": 8, "frequency_cm-1": 32, "speed_km_per_s": 2.8, "lifetime_ps": 20, "percent_of_heat": 2.1}], "heat_capacity_weighted_anharmonic_linewidth_percent_of_frequency": 2.9, "cubic_forces_at_classical_thermal_displacements_percent_of_harmonic": 21, "four_phonon_percent_of_heat_carrying_phonons_scattering": 12, "tunnelling_percent_of_conductivity": 10}, "structure": {"cell": {"a": 7.206, "b": 7.272, "c": 10.053}, "sites": [["Ag", "4e", 0, 0.25, 0.6177], ["Rh", "4a", 0, 0, 0], ["Ge", "4c", 0.25, 0.25, 0.25], ["S", "8h", 0, 0.0218, 0.2357], ["S", "8i", 0.2136, 0.25, 0.0132]], "relaxed_in": "r²SCAN", "starting_structure": "a guess, made by putting other elements into another crystal's structure, and relaxing or resizing it with learned potentials"}, "ground_state": {"method": "r²SCAN", "program": "dft", "energy_above_hull_meV_per_atom": 0, "magnetic_order": "none"}, "notes_on_the_results": {"notes": ["The conductivity would be 13% higher without four-phonon scattering, and unchanged in the relaxation-time approximation.", "Our own correction for the longest sound waves, which phono3py's mesh samples poorly, gives 14% of the conductivity.", "The grains' walls are taken to scatter every phonon. The conductivity in grains includes 0.24 W/(m K) of tunnelling, which was calculated again with the walls' scattering added to the modes' widths. The values by axis within one grain include tunnelling.", "Tunnelling isn't calculated again for the mean values without four-phonon scattering and with one isotope of each element, but is held at 0.24 W/(m K).", "By the fitted force constants, the lowest optical mode at Γ is 82 cm⁻¹, moving the atoms mostly along b, with 96% of its kinetic energy on Ag; and the lowest mode of the waves that double the cell, at q = (1/2, 0, 1/2), is 49 cm⁻¹, moving the atoms mostly along b, with 44% of its kinetic energy on Ag, 21% on S (11% on S1 and 10% on S2), 20% on Rh and 16% on Ge. A mode can be low because its atoms are heavy, so these shares needn't show which atom is held most loosely.", "A separate calculation of its harmonic spectrum, by frozen waves, found no imaginary mode at its own wavevectors."]}, "run_times": {"this_property": ["Drawing of randomly displaced supercells: 1 s on 4 vCPUs (AMD EPYC).", "r²SCAN single point, 104 runs: from 8 s (42 atoms, 9 k-points) to 33 s (42 atoms, 24 k-points) on 16 vCPUs, summing to 27 min.", "r²SCAN DFPT permittivity and Born charges with their ground state (14 atoms, 108 k-points, further k-points of its own for the field's response): 45 s on 16 vCPUs (AMD EPYC).", "phono3py and FourPhonon, phonon Boltzmann transport with three-phonon scattering and randomly sampled four-phonon processes, after a fit of force constants to given forces (14 atoms, 630 three-phonon q-points): 4.7 min on 16 vCPUs (AMD EPYC).", "Together these used 8.6 vCPU-hours."]}}